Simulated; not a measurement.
{"film": "amorphous In–Ga oxide (In:Ga = 2:1)", "defect": "one F in place of an O", "series": "F atoms in place of O in amorphous In–Ga oxide (In:Ga = 2:1), from site to site", "method": "Plane-wave PAW DFT in our DFT code, at the one k-point (¼, ¼, ¼) and at the film's own fixed lattice. r²SCAN found the structures, with the middle of a smooth cutoff at 330 eV in the searches and then at 540 eV. HSE06, DD-PBE0 and HISS are single points at those structures, at 510 eV. DD-PBE0 has 1/ε∞ = 0.259 of exact exchange, by the film's calculated ε∞, and HISS is a double range-separated hybrid. An even number of electrons was relaxed without spin, and then tested for a lower magnetic state in r²SCAN, but not in the hybrids. \"HSE06, relaxed\" is no single point, but has each structure converged again in HSE06. At each charge DFT relaxed starting structures about the site. Where a first round of those gave a form of the wanted sort, with an even number of electrons, a learned potential proposed more. The lowest form of that sort was taken, which needn't be the lowest in the cell. Where hops were searched, it then settled, step by step, into any lower minimum that it reaches with its charge kept, either over less than 0.2 eV or, if that minimum is no hop away, by a way no higher than its lowest hop. The film wasn't annealed about it. At +1 it's the ion F⁻ at the chosen O's site, or within 2.5 Å of it. At −1, r²SCAN searched for a form that traps two further electrons on metals, of which one lies within 4.2 Å of that site or of the ion. Where there is none, or the level (+1/−1) lies over the conduction edge, it's a shallow donor as far as this search shows, and any such trap is at most metastable. Its starts had the ion at or beside its site, so that form and level are for an ion that has had no time to diffuse away. Parting into a neutral vacancy and a distant ion is often lower, and is estimated apart, where both were calculated. That adds the vacancy's formation energy to that of the added ion that is its cell's lowest in r²SCAN, with no interaction or barrier. Charge 0 wasn't searched, since all three traps of one electron that we tested gave it to the band in a larger cell. A hop moves the defect by over 1.5 Å, or changes which anions are bonded to each other. It keeps its charge all the way, and in r²SCAN has a barrier back of at least 0.15 eV. Ways on which the charge leaves for a band weren't aimed at, and don't count. A move of under 2.5 Å counts only if the ion both loses a metal and gains one. Changing places with an O was hardly searched. A hop may only cross the void that it's in, and leaving that can take several times as much, so the lowest doesn't show how mobile it is. Its hops were aimed at places between the film's atoms. Most leave its own site vacant, though an O may move in. Those by way of a second vacancy, which may be far lower, weren't searched. A hop's barrier is r²SCAN's highest saddle over the start, with no zero-point energy or correction for images. Where it has several, those within 0.1 eV of that one were tested too, and some lower ones, as where its prefactor is large. Its rate adds the waiting time over any of them that lengthens the wait by a quarter or more in some method. An untested one may still be the slowest. A rate is along that one way, and counts no time in any minimum but the start. A hop's end may fall further. A single hop may be undone, so these aren't the activation energies of diffusion. Climbing-image nudged elastic bands (NEBs) ran towards the likeliest neighbouring minima. A saddle was sought at each hump, and any that converged was relaxed down both sides, until saddles, or NEBs with no hump, joined the two ends, or a few rounds had run. The lowest hops found are given, with each sort of end in turn. Rates are from harmonic transition-state theory with quantum modes and no thermal expansion, times Skodje and Truhlar's tunnelling factor for a parabolic barrier. A prefactor is one saddle's rate divided by exp(−barrier/kT), so it includes the zero-point energy, which the barrier leaves out. Every method's rate has r²SCAN's prefactor, in which any other mode within 15 cm⁻¹ of zero counts as 15. The modes are the whole cell's, at the lower cutoff. Structures and charges are r²SCAN's. A way that was still unjoined after a few rounds of NEBs was dropped, unless those put it under every joined hop, in which case more were run. In, Ga and Zn count as bonded to O, F or N within 2.65, 2.35 and 2.5 Å, and to Cl within 0.35 more. Two anions are bonded within 2.1 Å, or 2.3 with Cl. A metal's count of O leaves out an added O₂. Its bond to O is broken or made if it passes that length by 0.15 Å on both sides.", "film's_making": "The film is modelled by 8 cubic, periodic and stoichiometric cells of 180 atoms, with no surface and no hydrogen of their own. A learned potential cooled each from a melt, at 10 K/ps from 1,900 to 700 K, at no pressure. r²SCAN relaxed the cells to zero pressure, though a cube keeps a shear stress of about 1 GPa, and aged them: it put a vacancy (neutral, and +2) or a proton at each O, or a hydride beside each metal atom, relaxed, undid that and relaxed again, and kept any form that was over 0.04 eV lower with no O–O or metal–metal bond. A wider search can still find lower ones. A sputtered or ALD film isn't made so, and its structure may differ.", "known_errors": "At 14 sites of seven such defects in two compositions, r²SCAN's search was repeated with about twice the starts and paths. Two, of F and Cl in an O's place, found lower starts and hadn't ended. Of the others' 14 lowest barriers, eight stayed within 0.05 eV, and six fell, by 3 to 23%, so a lower hop is often missed. Converged again in cells four times as large, in r²SCAN at the lower cutoff, 13 barriers moved by 0.06 eV (root mean square; 4% of their mean), and one of them by about 20%. Another, which moves 26 atoms, didn't converge there. At the same structures, 94 r²SCAN barriers, none of them O₂'s, differed in VASP by 0.05 eV (root mean square; 4% of their mean), and the oxide ion's by 9%. Against the RPA at the same structures, 131 barriers of F, Cl, N₂ and the oxide ion differed by 8% in r²SCAN, 4% in HSE06, 5% in DD-PBE0 and 14% in HISS (root mean squares, over their mean of 1.3 eV). These defects' prefactors weren't tested, and nor was the harmonic approximation.", "lab_check": "We know of no measured barrier or rate that is surely this defect's, so these values are unchecked.", "cell": {"atoms": "In48 Ga24 O108", "side_Å": 13.11, "film's_density_g/cm³": 6.44}, "site": "cell 8, site 142 (In2Ga), an O that was chosen at random, apart from its cell's others", "charges": [{"charge": "+1", "start": {"it_is": "a fluoride ion", "its_anions": [{"atom": "F", "its_metals_(and_how_many_O_each_has)": "Ga at 1.97 Å (4 O), In at 2.23 Å (5 O)", "Bader_charge_e": -0.8}]}, "search": "18 relaxations at neighbouring places, 16 NEBs and 18 saddles, some of which may be the same", "hops": [{"hop": "F moves to another place", "its_move_Å": 3.15, "its_metals": {"kept": "none", "lost": "InGa", "gained": "In2"}, "from_its_site_at_the_start_and_the_end_Å": [0.3, 2.8], "an_O_ends_within_1_Å_of_where_it_was": false, "saddles_on_the_way": 2, "film's_change": {"furthest_move": "F by 3.15 Å", "move_over_0.5_Å": "1 F, 1 O and 2 In", "bonds_broken": "4 In–O", "bonds_made": "3 In–O"}, "saddle": {"its_unstable_mode_moves_most": "F", "its_anions": [{"atom": "F", "its_metals_(and_how_many_O_each_has)": "In at 2.04 Å (5 O), In at 2.28 Å (5 O)", "Bader_charge_e": -0.79}], "atoms_within_3.5_Å_of_the_moving_F_xyz": "F 0.00 0.00 0.00; In 1.73 1.01 -0.40; In -2.03 0.57 -0.88; O -2.16 -0.81 0.71; O 0.69 2.49 0.73; In -0.22 1.50 2.35; O 1.27 1.33 -2.36; O -0.02 -2.75 -1.39; O 2.64 -0.87 -1.37; In -1.73 -2.64 -0.17; O -2.12 2.55 -0.27; O -2.24 -1.38 -2.15", "imaginary_wavenumber_cm⁻¹": 82}, "end": {"it_is": "a fluoride ion", "its_anions": [{"atom": "F", "its_metals_(and_how_many_O_each_has)": "In at 2.09 Å (4 O), In at 2.11 Å (5 O)", "Bader_charge_e": -0.78}]}, "end_over_the_start_eV": {"r²SCAN": 1.52, "HSE06": 1.47, "DD-PBE0": 1.45, "HISS": 1.35}, "barrier_eV": {"r²SCAN": 1.7, "HSE06": 1.6, "DD-PBE0": 1.58, "HISS": 1.42, "HSE06, relaxed": 1.61}, "barrier's_range_across_methods": {"eV": 0.27, "percent_of_their_mean": 17}, "zero-point_change_eV": 0.04, "rates": {"100 °C": {"prefactor_THz": 4.0, "log10_of_the_rate_per_second": {"r²SCAN": -10.3, "HSE06": -9.0, "DD-PBE0": -8.8, "HISS": -6.6, "HSE06, relaxed": -9.1}, "range_in_decades": 3.7}, "250 °C": {"prefactor_THz": 5.4, "log10_of_the_rate_per_second": {"r²SCAN": -3.6, "HSE06": -2.7, "DD-PBE0": -2.5, "HISS": -1.0, "HSE06, relaxed": -2.8}, "range_in_decades": 2.6}, "400 °C": {"prefactor_THz": 6.1, "log10_of_the_rate_per_second": {"r²SCAN": 0.1, "HSE06": 0.8, "DD-PBE0": 0.9, "HISS": 2.1, "HSE06, relaxed": 0.7}, "range_in_decades": 2.0}}, "notes": ["At the end, relaxing in HSE06 led to another structure, with a move of 0.7 Å, so that has no value."]}], "barriers_of_the_other_hops_that_were_found,_in_r²SCAN_at_the_lower_cutoff_eV": [3.34], "notes": ["The search also has a saddle that r²SCAN converged from a structure to which HSE06 had carried a higher one."]}], "note_on_the_runs": "A run of rough relaxations has up to four, with the time of all and the steps of the longest.", "run_times": ["rough r²SCAN relaxations of a search, in our DFT code, 5 runs (180 atoms): 668 to 2,539 s each on 4 vCPUs (AMD EPYC, AMD EPYC 9755, Intel Xeon).", "rough r²SCAN bands, with their saddles and descents, in our DFT code, 16 runs (180 atoms): 316 to 7,638 s each on 4 vCPUs (AMD EPYC, AMD EPYC 9755, Intel Xeon).", "r²SCAN saddle search and single point, in our DFT code, 2 runs (180 atoms): 303 to 455 s each on 8 vCPUs (AMD EPYC 9755).", "HSE06 saddle search and single point, in our DFT code (180 atoms): 3,689 s on 16 vCPUs (AMD EPYC 9755).", "a rough r²SCAN saddle and its descents, in our DFT code (180 atoms): 730 s on 4 vCPUs (AMD EPYC).", "single points in HSE06, DD-PBE0, HISS, with the search for lower states, in our DFT code, 2 runs (180 atoms): 39 to 41 s each on one H100.", "HSE06 saddle search and single point, in our DFT code (180 atoms): 29 s on one H100.", "r²SCAN relaxation and single point, in our DFT code (180 atoms): 375 s on 8 vCPUs (AMD EPYC 9755).", "HSE06 relaxation and single point, in our DFT code (180 atoms): 34 s on one H100.", "the whole cell's rough r²SCAN force constants, by finite differences, in our DFT code, 2 runs (180 atoms): 229 to 232 s each on one H100."]}